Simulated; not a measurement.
{"formula": "Ba2GdO3Br", "space_group": "P4/nmm", "property": "refractive index and optical absorption", "method": {"name": "r²SCAN by independent particles, moved to HSE06's gap, without excitons, local fields, phonons or spin–orbit coupling", "program": "dft", "known_error": "We have no test on magnets, and in our tests on 54 other crystals with direct gaps over 1.2 eV, it missed the refractive index measured below the gap by 3% on average."}, "notes": ["In a magnet one shift for all transitions is crude, and those within an ion's own shell, which colour many such crystals, are missing. r²SCAN misplaces the f levels of Gd, so the transitions from or to them are unreliable.", "The remaining notes are on the crystal's structure and ground state.", "The gap in r²SCAN is typically 20 to 30% too narrow, by our tests.", "r²SCAN can choose the wrong magnetic order, or give one to a crystal that really has none."], "caution": "Some of these results are doubtful; see the notes after them.", "structure": {"origin_choice": 2, "cell": {"a": 4.468, "c": 15.28}, "sites": [["Ba", "2c", 0.25, 0.25, 0.0924], ["Ba", "2c", 0.25, 0.25, 0.3426], ["Gd", "2c", 0.25, 0.25, 0.7883], ["O", "2c", 0.25, 0.25, 0.9307], ["O", "4f", 0.75, 0.25, 0.2348], ["Br", "2c", 0.25, 0.25, 0.5758]], "relaxed_in": "r²SCAN", "starting_structure": "a guess, made by putting other elements into another crystal's structure, and relaxing or resizing it with learned potentials"}, "values": {"refractive_index_at_long_wavelengths": 1.91, "electronic_permittivity": 3.64, "refractive_index_at_589_nm": 1.94, "refractive_index_at_589_nm_by_polarisation": {"across c": 1.93, "along c": 1.97}, "birefringence_at_long_wavelengths": 0.035, "birefringence_at_589_nm": 0.037, "abbe_number": 38, "onset_of_direct_absorption_at_1_per_μm_eV": 5.6, "onset_above_band_gap_eV": 0.93, "onset_of_direct_absorption_at_10_per_μm_eV": 6.06, "direct_absorption_at_589_nm_per_μm": 0, "efficiency_of_an_ideal_solar_cell_0.5_μm_thick_by_direct_absorption_percent": 0.0}, "ground_state": {"method": "r²SCAN", "program": "dft", "energy_above_hull_meV_per_atom": 5, "magnetic_order": "antiferromagnetic"}, "notes_on_the_results": {"notes": ["Every transition is moved up by 1.12 eV, which makes the least direct gap 4.67 eV, as in HSE06. That is also its band gap.", "The transition across r²SCAN's least direct gap is forbidden or nearly so: its Kane energy 2|p|²/m is under 0.01 eV. The first transition at that point whose mean Kane energy is 1 eV or more lies 1.10 eV higher.", "Direct absorption that is under 1 per μm, but can still matter in a thick piece, begins at the least direct gap of 4.67 eV.", "Some polarisation reaches 1 per μm at 5.55 eV, and at 5.63 eV all of them do, a spread of 0.08 eV. By axis, it is first reached at 5.57 eV across c and 5.63 eV along c.", "Up to 12 eV, the mean ε₂, smoothed by 0.1 eV, has a peak of 6.3 at 8.7 eV.", "The order of its spins splits polarisations that the given structure makes alike, so the spread of the onsets is unsure, and the birefringence may owe something to that order.", "The onsets share the error of HSE06's gap. In our tests on crystals other than halides to which it gave 4 to 6 eV, HSE06 missed 14 measured band gaps by 0.4 eV on average, nearly always too narrow, and 28 edges of absorption by as much, either way."]}, "run_times": {"this_property": ["HSE06 single point with band energies (28 atoms, 18 k-points, bands at 6 k-points, spin-polarised): 64 s on 32 vCPUs (Intel Xeon).", "r²SCAN single point with independent-particle optics (28 atoms, 72 k-points, 329 bands, k·p interpolation between the k-points, spin-polarised): 4.0 min on 16 vCPUs (Intel Xeon).", "r²SCAN single point with independent-particle optics (28 atoms, 72 k-points, 1 k-point for the optics, 147 empty bands, spin-polarised): 98 s on 16 vCPUs (Intel Xeon).", "Together these used 2.1 vCPU-hours."]}}